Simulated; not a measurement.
{"subject": "Diffusion of Sn along the coincidence interface of Cu(111) with Si-terminated 3C-SiC(111)", "series": ["Solutes and the host's own atoms diffusing along the coincidence interface of Cu(111) with Si-terminated 3C-SiC(111), in which the moving element changes", "Diffusion of Sn along interfaces of Cu (fcc), in which the liner or cap changes"], "method": "Plane-wave PAW r²SCAN, at a cutoff of 450 eV, with no spin–orbit coupling, zero-point energy, tunnelling or entropy. The periodic cell has 163 sites and one defect, 9.1 Å from its images. Its size is fixed, as are the atoms at its second interface, 14.4 Å away through the Cu and 10.3 Å on the other side. The perfect crystal's cell has 108 sites, and meshes that are about as dense. A learned potential proposed the defect's forms and the hops between them, some of several atoms at once, from 4.5 Å into the Cu, where heights are negative, to 1.0 Å beyond the interface. The guest wasn't tried on the sites of the SiC or inside that, where it may lie lower. An optimiser of ours then relaxed on r²SCAN's forces the forms that might be lowest, and the forms and saddles of the lowest routes, aiming at 0.03 eV/Å, on 6 k-points and with a Gaussian smearing of 0.25 eV. Those runs had no spin. Hops in which atoms pass from site to site in a ring round the cell were left out. Each relaxed hop was traced from end to end, in steps that move no atom by more than about 1 Å, so a short one may have no points but its ends and its top. No frequencies were calculated. Each energy is a single point on 34 k-points, with a search for lower electronic states, extrapolated from a smearing of 0.15 eV. There the program solves a few k-points and interpolates to the rest, and the search's trials take a coarser mesh. The other methods are such single points on r²SCAN's deciding structures, on 34 k-points, scaled to their own volume of Cu: PBEsol (390 eV, lengths × 0.9964) and RPBE (390 eV, lengths × 1.0269). Lengths, charges and moments are r²SCAN's. A route is a chain of hops that carries Sn on without end, at least partly along the named direction, and its migration barrier is its highest point over that defect's lowest form. A guest and its vacancy or extra atom travel together, within about half the cell's width, so routes on which they part are left out. Each activation energy counts from the lowest state in its own cell, so where the interface binds the mover it can have a higher one than the crystal and still carry more. An activation energy adds the cost of forming that defect from the lowest state of Sn in the same cell, with the host's atoms taken from or given to the perfect crystal.", "known_errors": "In random cases without a gap, a second search, twice as hard and on another potential, changed the easiest direction's value by 0.03 eV on average (2% of the mean value), and by over 0.1 eV in 4 of 32, and the other direction's by 0.02 eV on average (1% of the mean value), and by over 0.1 eV in 3 of 32. In tests, mostly of metals' grain boundaries, a new search in a cell of about twice the area changed the easiest direction's value by 0.15 eV on average (8% of the mean value), and by over 0.1 eV in 7 of 12, and the other direction's by 0.13 eV on average (6% of the mean value), and by over 0.1 eV in 3 of 11. One ordered boundary or interface at 0 K isn't a real one, which is more disordered and has many routes.", "lab_check": "This sort missed its lab check, of activation energies along wires' interfaces. Differences between liners or caps were off by 0.39 eV, or 128% of their measured size. Real liners and caps are often amorphous, and ours are crystals.", "clean_interface": {"method": "r²SCAN", "surface_cells_of_wire_and_partner": [13, 9], "angle_between_their_shortest_lattice_vectors_deg": 13.9, "wire_strain_percent": 0, "partner_principal_strains_percent": [-1.4, -1.4], "wire_thickness_A": 14.4, "partner_thickness_A": 10.3, "wire_atoms_in_a_full_layer": 13, "wire_atoms_added_at_the_interface": 0, "wires_outer_layers": [{"atoms": 13, "spacing_from_the_partners_first_layer_A": 2.2}], "pairs_across_the_interface": {"Cu-C": {"shortest_A": 2.81}, "Cu-Si": {"shortest_A": 2.33, "within_2.92_A": {"pairs_per_nm2": 26.4, "mean_A": 2.55}}}, "work_of_separation_J_m2": 3.3, "work_of_parting_one_layer_within_the_wire_J_m2": 2.95, "found_by": "learned potentials' searches over translations and the number of the wire's atoms, with the lowest forms relaxed in r²SCAN. The orientation and termination were chosen, and the interface was kept sharp."}, "in_the_perfect_crystal": [{"defect": "Sn on a site", "searched": {"PET-MAD": {"starts": 5, "forms": 1}, "r²SCAN": {"forms": 1}}, "forms": [{"form": "A", "Sn": {"neighbours_A": {"Cu": [2.61, 2.61, 2.61, 2.61, 2.61, 2.62, 2.62, 2.62, 2.62, 2.62, 2.62, 2.62]}, "next_atom_beyond_those_A": 3.59, "Voronoi_volume_A3": 12.7, "from_the_nearest_Cu_site_A": 0.0, "Bader_charge_e": 0.35}, "over_the_lowest_form_eV": {"r²SCAN": 0.0}}], "lowest_form_over_the_lowest_state_of_Sn_here_eV": {"r²SCAN": 0.0, "PBEsol": 0.0, "RPBE": 0.0}}, {"defect": "Sn in place of Cu, with one Cu vacancy", "searched": {"PET-MAD": {"starts": 20, "forms": 6, "paths": 10}, "r²SCAN": {"forms": 2, "paths": 2, "further_tops_looked_at": 1}}, "forms": [{"form": "A", "Sn": {"neighbours_A": {"Cu": [2.56, 2.56, 2.56, 2.56, 2.61, 2.61, 2.68, 2.68, 2.68, 2.68, 2.74]}, "next_atom_beyond_those_A": 3.41, "Voronoi_volume_A3": 14.0, "from_the_nearest_Cu_site_A": 0.2, "Bader_charge_e": 0.36}, "emptiest_Cu_site_before_it_was_emptied": {"neighbours_A": {"Cu": [2.53, 2.53, 2.53, 2.53, 2.53, 2.53, 2.53, 2.53, 2.53, 2.53, 2.53, 2.53]}, "next_atom_beyond_those_A": 3.58, "Voronoi_volume_A3": 11.4}, "nearest_atom_to_that_site_now_A": 2.33, "Sn_to_that_A": 2.33, "over_the_lowest_form_eV": {"r²SCAN": 0.0}}, {"form": "B", "Sn": {"neighbours_A": {"Cu": [2.61, 2.61, 2.61, 2.61, 2.61, 2.62, 2.62, 2.62, 2.62, 2.63, 2.63, 2.63]}, "next_atom_beyond_those_A": 3.57, "Voronoi_volume_A3": 12.7, "from_the_nearest_Cu_site_A": 0.02, "Bader_charge_e": 0.35}, "emptiest_Cu_site_before_it_was_emptied": {"neighbours_A": {"Cu": [2.53, 2.53, 2.53, 2.53, 2.53, 2.53, 2.53, 2.53, 2.53, 2.53, 2.53, 2.53]}, "next_atom_beyond_those_A": 3.58, "Voronoi_volume_A3": 11.4}, "nearest_atom_to_that_site_now_A": 2.43, "Sn_to_that_A": 4.36, "over_the_lowest_form_eV": {"r²SCAN": 0.33}}], "lowest_form_over_the_lowest_state_of_Sn_here_eV": {"r²SCAN": 0.82, "PBEsol": 0.91, "RPBE": 0.72}, "main_hops": [{"hop": 1, "between_forms": ["A", "A"], "atoms_that_move_A": [["Sn", 2.13]], "Sn_at_the_top": {"neighbours_A": {"Cu": [2.45, 2.45, 2.45, 2.45, 2.79, 2.79, 2.79, 2.79]}, "next_atom_beyond_those_A": 3.32, "Voronoi_volume_A3": 15.6, "Bader_charge_e": 0.43}, "top_over_its_two_ends_eV": {"r²SCAN": [0.51, 0.51]}, "top_over_the_lowest_form_eV": {"r²SCAN": 0.51}}, {"hop": 2, "between_forms": ["A", "B"], "atoms_that_move_A": [["Cu", 2.42]], "Cu_at_the_top": {"neighbours_A": {"Cu": [2.33, 2.34, 2.35, 2.35]}, "next_atom_beyond_those_A": 2.73, "Voronoi_volume_A3": 14.5, "Bader_charge_e": 0.07}, "top_over_its_two_ends_eV": {"r²SCAN": [0.86, 0.52]}, "top_over_the_lowest_form_eV": {"r²SCAN": 0.86}}], "lowest_route_in_any_direction": {"hops_in_a_repeat": 7, "repeat_A": 2.53, "highest_hop": 2, "migration_barrier_eV": {"r²SCAN": 0.86, "PBEsol": 0.86, "RPBE": 0.73}}}, {"defect": "Sn as an interstitial, or on a site beside an interstitial Cu atom", "not_calculated": "The learned potential put this defect's forms, and any routes that it found, over 1 eV above another's."}], "at_the_interface": [{"defect": "Sn on a site", "searched": {"PET-MAD": {"starts": 26, "forms": 10}, "r²SCAN": {"forms": 6}}, "forms": [{"form": "A", "Sn": {"height_A": -1.21, "neighbours_A": {"Si": [2.53], "Cu": [2.59, 2.59, 2.6, 2.61, 2.61, 2.61, 2.64, 2.64, 2.64]}, "next_atom_beyond_those_A": 3.49, "Voronoi_volume_A3": 13.8, "from_the_nearest_Cu_site_A": 0.02, "Bader_charge_e": 0.14}, "over_the_lowest_form_eV": {"r²SCAN": 0.0}}], "lowest_form_over_the_lowest_state_of_Sn_here_eV": {"r²SCAN": 0.0, "PBEsol": 0.0, "RPBE": 0.0}}, {"defect": "Sn in place of Cu, with one Cu vacancy", "searched": {"PET-MAD": {"starts": 240, "forms": 209, "paths": 645}, "r²SCAN": {"forms": 22, "paths": 20, "further_tops_looked_at": 8}}, "forms": [{"form": "A", "Sn": {"height_A": -1.21, "neighbours_A": {"Cu": [2.52, 2.58, 2.58, 2.6, 2.67, 2.68, 2.72, 2.76], "Si": [2.55]}, "next_atom_beyond_those_A": 3.27, "Voronoi_volume_A3": 15.7, "from_the_nearest_Cu_site_A": 0.23, "Bader_charge_e": 0.23}, "emptiest_Cu_site_before_it_was_emptied": {"height_A": -1.0, "neighbours_A": {"Cu": [2.47, 2.52, 2.52, 2.54, 2.56, 2.58, 2.6, 2.62, 2.62], "Si": [2.57, 2.69, 3.07], "C": [2.81]}, "next_atom_beyond_those_A": 3.63, "Voronoi_volume_A3": 12.4}, "nearest_atom_to_that_site_now_A": 2.25, "Sn_to_that_A": 2.25, "over_the_lowest_form_eV": {"r²SCAN": 0.0}}, {"form": "B", "Sn": {"height_A": -1.22, "neighbours_A": {"Cu": [2.51, 2.57, 2.58, 2.6, 2.7, 2.7, 2.71, 2.75], "Si": [2.55]}, "next_atom_beyond_those_A": 3.24, "Voronoi_volume_A3": 15.7, "from_the_nearest_Cu_site_A": 0.28, "Bader_charge_e": 0.22}, "emptiest_Cu_site_before_it_was_emptied": {"height_A": -1.07, "neighbours_A": {"Cu": [2.47, 2.51, 2.51, 2.54, 2.55, 2.56, 2.57, 2.57, 2.58], "Si": [2.6, 2.74]}, "next_atom_beyond_those_A": 3.11, "Voronoi_volume_A3": 12.4}, "nearest_atom_to_that_site_now_A": 2.22, "Sn_to_that_A": 2.22, "over_the_lowest_form_eV": {"r²SCAN": 0.03}}, {"form": "C", "Sn": {"height_A": -2.93, "neighbours_A": {"Cu": [2.56, 2.56, 2.57, 2.58, 2.6, 2.6, 2.67, 2.67, 2.75, 2.76, 2.8]}, "next_atom_beyond_those_A": 3.36, "Voronoi_volume_A3": 14.3, "from_the_nearest_Cu_site_A": 0.27, "Bader_charge_e": 0.35}, "emptiest_Cu_site_before_it_was_emptied": {"height_A": -1.07, "neighbours_A": {"Cu": [2.47, 2.51, 2.51, 2.54, 2.55, 2.56, 2.57, 2.57, 2.58], "Si": [2.6, 2.74]}, "next_atom_beyond_those_A": 3.11, "Voronoi_volume_A3": 12.4}, "nearest_atom_to_that_site_now_A": 2.28, "Sn_to_that_A": 2.28, "over_the_lowest_form_eV": {"r²SCAN": 0.17}}, {"form": "D", "Sn": {"height_A": -3.15, "neighbours_A": {"Cu": [2.54, 2.55, 2.59, 2.61, 2.63, 2.63, 2.67, 2.68, 2.71, 2.72, 2.73]}, "next_atom_beyond_those_A": 3.36, "Voronoi_volume_A3": 14.1, "from_the_nearest_Cu_site_A": 0.19, "Bader_charge_e": 0.34}, "emptiest_Cu_site_before_it_was_emptied": {"height_A": -3.18, "neighbours_A": {"Cu": [2.49, 2.51, 2.52, 2.52, 2.52, 2.53, 2.53, 2.54, 2.54, 2.55, 2.57, 2.62]}, "next_atom_beyond_those_A": 3.51, "Voronoi_volume_A3": 11.5}, "nearest_atom_to_that_site_now_A": 2.35, "Sn_to_that_A": 2.35, "over_the_lowest_form_eV": {"r²SCAN": 0.35}}, {"form": "E", "Sn": {"height_A": -3.18, "neighbours_A": {"Cu": [2.54, 2.55, 2.58, 2.59, 2.61, 2.62, 2.65, 2.7, 2.71, 2.73, 2.77]}, "next_atom_beyond_those_A": 3.41, "Voronoi_volume_A3": 14.2, "from_the_nearest_Cu_site_A": 0.2, "Bader_charge_e": 0.34}, "emptiest_Cu_site_before_it_was_emptied": {"height_A": -3.16, "neighbours_A": {"Cu": [2.53, 2.53, 2.53, 2.53, 2.53, 2.53, 2.54, 2.54, 2.54, 2.54, 2.54, 2.54]}, "next_atom_beyond_those_A": 3.57, "Voronoi_volume_A3": 11.5}, "nearest_atom_to_that_site_now_A": 2.33, "Sn_to_that_A": 2.33, "over_the_lowest_form_eV": {"r²SCAN": 0.42}}, {"form": "F", "Sn": {"height_A": -3.13, "neighbours_A": {"Cu": [2.6, 2.6, 2.6, 2.6, 2.61, 2.61, 2.63, 2.64, 2.64, 2.64, 2.65, 2.67]}, "next_atom_beyond_those_A": 3.56, "Voronoi_volume_A3": 12.8, "from_the_nearest_Cu_site_A": 0.13, "Bader_charge_e": 0.31}, "emptiest_Cu_site_before_it_was_emptied": {"height_A": -1.16, "neighbours_A": {"Si": [2.39], "Cu": [2.47, 2.49, 2.52, 2.52, 2.53, 2.54, 2.54, 2.55, 2.57]}, "next_atom_beyond_those_A": 3.22, "Voronoi_volume_A3": 12.3}, "nearest_atom_to_that_site_now_A": 2.29, "Sn_to_that_A": 3.55, "over_the_lowest_form_eV": {"r²SCAN": 0.64}}], "lowest_form_over_the_lowest_state_of_Sn_here_eV": {"r²SCAN": 0.66, "PBEsol": 0.76, "RPBE": 0.6}, "main_hops": [{"hop": 1, "between_forms": ["D", "E"], "atoms_that_move_A": [["Sn", 2.15]], "Sn_at_the_top": {"height_A": -3.19, "neighbours_A": {"Cu": [2.42, 2.43, 2.47, 2.51, 2.75, 2.75, 2.77, 2.79]}, "next_atom_beyond_those_A": 3.27, "Voronoi_volume_A3": 15.6, "Bader_charge_e": 0.41}, "top_over_its_two_ends_eV": {"r²SCAN": [0.54, 0.47]}, "top_over_the_lowest_form_eV": {"r²SCAN": 0.89}}, {"hop": 2, "between_forms": ["D", "F"], "atoms_that_move_A": [["Cu", 2.21]], "Cu_at_the_top": {"height_A": -2.25, "neighbours_A": {"Cu": [2.35, 2.36, 2.44, 2.46, 2.55, 2.7], "Sn": [2.74]}, "next_atom_beyond_those_A": 3.0, "Voronoi_volume_A3": 14.8, "Bader_charge_e": 0.05}, "top_over_its_two_ends_eV": {"r²SCAN": [0.66, 0.37]}, "top_over_the_lowest_form_eV": {"r²SCAN": 1.0}}, {"hop": 3, "between_forms": ["one that isn't listed", "one that isn't listed"], "atoms_that_move_A": [["Cu", 2.41]], "Cu_at_the_top": {"height_A": -2.15, "neighbours_A": {"Cu": [2.37, 2.4, 2.42, 2.46, 2.61, 2.62, 2.86], "Sn": [2.72]}, "next_atom_beyond_those_A": 3.07, "Voronoi_volume_A3": 14.9, "Bader_charge_e": 0.07}, "top_over_the_lowest_form_eV": {"r²SCAN": 1.01}}, {"hop": 4, "between_forms": ["one that isn't listed", "one that isn't listed"], "atoms_that_move_A": [["Cu", 2.42]], "Cu_at_the_top": {"height_A": -2.19, "neighbours_A": {"Cu": [2.35, 2.38, 2.44, 2.47, 2.62, 2.65, 2.79], "Sn": [2.7]}, "next_atom_beyond_those_A": 3.1, "Voronoi_volume_A3": 14.8, "Bader_charge_e": 0.07}, "top_over_the_lowest_form_eV": {"r²SCAN": 1.01}}, {"hop": 5, "between_forms": ["C", "F"], "atoms_that_move_A": [["Cu", 2.56]], "Cu_at_the_top": {"height_A": -0.84, "neighbours_A": {"Cu": [2.35, 2.35, 2.54], "Si": [2.45, 2.61, 2.89], "C": [2.62], "Sn": [2.74]}, "next_atom_beyond_those_A": 3.0, "Voronoi_volume_A3": 15.5, "Bader_charge_e": 0.07}, "top_over_its_two_ends_eV": {"r²SCAN": [0.86, 0.39]}, "top_over_the_lowest_form_eV": {"r²SCAN": 1.03}}], "lowest_route_along_[-101]": {"hops_in_a_repeat": 22, "repeat_A": {"[-101]": 6.32, "[1-21]": 6.57}, "highest_hop": 5, "migration_barrier_eV": {"r²SCAN": 1.03, "PBEsol": 0.95, "RPBE": 0.91}}, "lowest_route_along_[1-21]": {"hops_in_a_repeat": 22, "repeat_A": {"[-101]": 6.32, "[1-21]": 6.57}, "highest_hop": 5, "migration_barrier_eV": {"r²SCAN": 1.03, "PBEsol": 0.95, "RPBE": 0.91}}}, {"defect": "Sn as an interstitial, or on a site beside an interstitial Cu atom", "not_calculated": "The learned potential put this defect's forms, and any routes that it found, over 1 eV above another's."}], "result": {"in the perfect crystal": {"carried_in_r²SCAN_by": "Sn in place of Cu, with one Cu vacancy", "activation_energy_eV": {"r²SCAN": 1.68, "PBEsol": 1.77, "RPBE": 1.45}}, "along [-101]": {"carried_in_r²SCAN_by": "Sn in place of Cu, with one Cu vacancy", "activation_energy_eV": {"r²SCAN": 1.69, "PBEsol": 1.71, "RPBE": 1.52}}, "along [1-21]": {"carried_in_r²SCAN_by": "Sn in place of Cu, with one Cu vacancy", "activation_energy_eV": {"r²SCAN": 1.69, "PBEsol": 1.71, "RPBE": 1.52}}, "segregation_energy_eV_negative_if_bound": {"r²SCAN": -0.28, "PBEsol": -0.19, "RPBE": -0.32}, "easiest_top_over_the_lowest_state_in_the_perfect_crystal_eV": {"r²SCAN": 1.41, "PBEsol": 1.52, "RPBE": 1.2}, "easiest_direction_less_the_perfect_crystal_eV": {"r²SCAN": 0.01, "PBEsol": -0.06, "RPBE": 0.06}, "agreement": "The methods disagree on the sign. In PBEsol the activation energy is lower along the interface. In RPBE the activation energy is higher along the interface. In r²SCAN the difference is within 0.05 eV of zero. They span 0.12 eV, or 200% of the largest.", "with_the_segregation_energy_counted": {"about": "That difference plus the segregation energy is the change in the activation energy of the flux of Sn, while it's dilute and in equilibrium with the perfect crystal. A strongly bound one soon fills its sites, and then gains less.", "easiest_direction_less_the_perfect_crystal_eV": {"r²SCAN": -0.27, "PBEsol": -0.26, "RPBE": -0.26}, "agreement": "The methods agree on the sign. In r²SCAN, PBEsol and RPBE that flux has a lower activation energy along the interface. They span 0.01 eV, or 4% of the largest."}, "log10_rates": {"about": "The common logarithm of (kT/h) exp(−E/kT), per second, with that activation energy as E. The prefactor is assumed, and entropies and correlation are left out, so it may be off by a few powers of ten.", "at_100_C": {"easiest direction": {"r²SCAN": -9.9, "PBEsol": -10.2, "RPBE": -7.6, "spread": 2.6}, "perfect crystal": {"r²SCAN": -9.8, "PBEsol": -11.0, "RPBE": -6.7, "spread": 4.3}}, "at_400_C": {"easiest direction": {"r²SCAN": 0.5, "PBEsol": 0.3, "RPBE": 1.8, "spread": 1.5}, "perfect crystal": {"r²SCAN": 0.6, "PBEsol": -0.1, "RPBE": 2.3, "spread": 2.4}}}}, "structures": {"of": "Sn in place of Cu, with one Cu vacancy, at the interface, relaxed in r²SCAN", "cell_A": [[8.8487, 2.1895, 0.0], [-6.3205, 6.5684, 0.0], [0.0, 0.0, 24.6907]], "interface_at_z_A": 12.35, "symbols": "Si Si Si Si Si Si Si Si Si C C C C C C C C C Cu Cu Cu Cu Cu Cu Cu Cu Cu Cu Cu Cu Cu Si Si Si Si Si Si Si Si Si C C C C C C C C C Si Si Si Si Si Si Si Si Si C C C C C C C C C Si Si Si Si Si Si Si Si Si C C C C C C C C C Cu Cu Cu Cu Cu Cu Cu Cu Cu Cu Cu Cu Cu Cu Cu Cu Cu Cu Cu Cu Cu Cu Cu Cu Cu Cu Cu Cu Cu Cu Cu Cu Cu Cu Cu Cu Cu Cu Cu Cu Cu Cu Cu Cu Cu Cu Cu Cu Cu Cu Cu Cu Cu Cu Cu Cu Cu Cu Cu Cu Cu Cu Cu Cu Cu Cu Cu Cu Cu Cu Cu Cu Cu Cu Cu Cu Sn", "lowest_form_A": [[-2.1, 2.19, 21.06], [-6.31, 6.56, 21.04], [0.85, 2.91, 21.06], [-4.21, 4.38, 21.06], [-3.35, 7.3, 21.06], [3.8, 3.65, 21.06], [-1.25, 5.11, 21.08], [5.92, 1.46, 21.06], [1.69, 5.83, 21.06], [-0.83, 3.4, 21.69], [1.28, 1.2, 21.67], [2.11, 4.13, 21.62], [-2.94, 5.59, 21.69], [4.23, 1.94, 21.62], [5.06, 4.87, 21.62], [0.01, 6.33, 21.69], [7.19, 2.69, 21.67], [2.94, 7.06, 21.67], [5.03, 4.46, 23.58], [3.69, 6.58, 23.55], [-6.31, 6.56, 23.5], [-1.25, 2.24, 23.5], [-2.57, 4.43, 23.49], [-3.74, 6.54, 23.5], [1.32, 2.08, 23.55], [-0.01, 4.31, 23.49], [-1.18, 6.58, 23.49], [3.9, 2.17, 23.58], [2.48, 4.3, 23.58], [1.23, 6.54, 23.5], [6.4, 2.28, 23.55], [2.94, 0.74, 13.45], [-1.26, 5.1, 13.44], [-0.44, 8.01, 13.48], [0.84, 2.94, 13.42], [1.7, 5.85, 13.62], [-6.31, 6.58, 13.46], [3.82, 3.62, 13.44], [-4.19, 4.37, 13.44], [6.76, 4.37, 13.45], [4.22, 1.93, 14.14], [-0.0, 6.31, 14.15], [7.16, 2.66, 14.11], [2.13, 4.12, 14.09], [2.98, 7.07, 14.14], [1.26, 1.23, 14.11], [5.07, 4.86, 14.1], [-2.94, 5.6, 14.11], [-0.84, 3.4, 14.12], [-2.94, 5.6, 16.01], [-0.84, 3.4, 16.01], [-0.0, 6.32, 16.04], [1.27, 1.22, 16.0], [2.12, 4.13, 16.01], [2.97, 7.06, 16.02], [4.22, 1.94, 16.02], [5.07, 4.86, 16.01], [7.17, 2.67, 16.01], [-1.68, 6.81, 16.66], [0.43, 4.61, 16.64], [1.27, 7.54, 16.64], [2.53, 2.43, 16.64], [3.38, 5.35, 16.63], [-4.62, 6.09, 16.64], [5.49, 3.16, 16.64], [-2.52, 3.89, 16.64], [-0.42, 1.7, 16.63], [-2.52, 3.89, 18.54], [-0.42, 1.7, 18.52], [0.43, 4.61, 18.54], [-4.62, 6.08, 18.53], [2.54, 2.43, 18.54], [3.38, 5.35, 18.53], [-1.68, 6.81, 18.55], [5.49, 3.16, 18.53], [1.27, 7.54, 18.53], [-1.25, 5.1, 19.17], [0.85, 2.91, 19.16], [1.69, 5.84, 19.15], [-3.36, 7.29, 19.16], [3.8, 3.65, 19.15], [-4.21, 4.38, 19.16], [-0.41, 8.03, 19.16], [-2.09, 2.19, 19.15], [-6.31, 6.57, 19.15], [6.32, 3.66, 0.91], [5.05, 5.86, 0.9], [-5.04, 5.85, 0.89], [-0.01, 1.45, 0.89], [-1.28, 3.65, 0.87], [-2.5, 5.86, 0.87], [2.56, 1.46, 0.9], [1.26, 3.62, 0.9], [0.02, 5.81, 0.87], [5.1, 1.46, 0.9], [3.8, 3.65, 0.92], [2.53, 5.82, 0.9], [1.29, 8.01, 0.89], [7.6, 2.92, 2.95], [-2.52, 2.93, 2.96], [-3.77, 5.12, 2.95], [1.28, 0.73, 2.94], [0.0, 2.91, 2.95], [-1.25, 5.11, 2.94], [-2.5, 7.3, 2.94], [2.54, 2.91, 2.96], [1.28, 5.1, 2.94], [0.03, 7.29, 2.94], [5.08, 2.92, 2.97], [3.81, 5.11, 2.96], [2.55, 7.3, 2.95], [-2.51, 4.38, 5.02], [-3.76, 6.58, 5.0], [1.28, 2.18, 5.0], [0.01, 4.37, 5.0], [-1.24, 6.58, 4.99], [3.82, 2.2, 5.02], [2.55, 4.36, 5.0], [1.29, 6.56, 4.99], [6.34, 2.19, 5.01], [5.07, 4.38, 5.03], [3.82, 6.57, 5.0], [-6.3, 6.56, 4.99], [-1.25, 2.19, 5.02], [-1.25, 3.65, 7.09], [-2.48, 5.86, 7.06], [2.57, 1.46, 7.06], [1.28, 3.61, 7.04], [0.02, 5.83, 7.02], [5.09, 1.48, 7.07], [3.81, 3.66, 7.11], [2.56, 5.82, 7.03], [1.3, 8.02, 7.03], [6.33, 3.66, 7.08], [5.07, 5.85, 7.1], [-5.01, 5.85, 7.03], [0.01, 1.44, 7.05], [-0.01, 2.87, 9.12], [-1.23, 5.11, 9.15], [-2.46, 7.34, 9.14], [2.56, 2.91, 9.16], [1.26, 5.01, 9.01], [0.03, 7.29, 9.08], [5.07, 2.95, 9.19], [3.8, 5.1, 9.2], [2.63, 7.3, 9.03], [7.59, 2.9, 9.1], [-2.54, 2.94, 9.18], [-3.71, 5.17, 9.1], [1.31, 0.75, 9.09], [1.26, 2.25, 11.19], [-0.06, 4.26, 11.24], [-1.24, 6.54, 11.27], [3.79, 2.28, 11.34], [6.32, 2.11, 11.22], [5.07, 4.38, 11.37], [4.04, 6.67, 11.15], [-6.26, 6.58, 11.12], [-1.31, 2.11, 11.19], [-2.47, 4.4, 11.27], [-3.72, 6.71, 11.16], [1.47, 6.35, 11.13]], "top_of_the_easiest_route_A": [[-2.1, 2.19, 21.06], [-6.31, 6.56, 21.04], [0.85, 2.91, 21.06], [-4.21, 4.38, 21.06], [-3.35, 7.3, 21.06], [3.8, 3.65, 21.06], [-1.25, 5.11, 21.08], [5.92, 1.46, 21.06], [1.69, 5.83, 21.06], [-0.83, 3.4, 21.69], [1.28, 1.2, 21.67], [2.11, 4.13, 21.62], [-2.94, 5.59, 21.69], [4.23, 1.94, 21.62], [5.06, 4.87, 21.62], [0.01, 6.33, 21.69], [7.19, 2.69, 21.67], [2.94, 7.06, 21.67], [5.03, 4.46, 23.58], [3.69, 6.58, 23.55], [-6.31, 6.56, 23.5], [-1.25, 2.24, 23.5], [-2.57, 4.43, 23.49], [-3.74, 6.54, 23.5], [1.32, 2.08, 23.55], [-0.01, 4.31, 23.49], [-1.18, 6.58, 23.49], [3.9, 2.17, 23.58], [2.48, 4.3, 23.58], [1.23, 6.54, 23.5], [6.4, 2.28, 23.55], [2.94, 0.73, 13.46], [-1.3, 5.1, 13.45], [-0.46, 8.0, 13.45], [0.84, 2.91, 13.46], [1.7, 5.84, 13.43], [-6.32, 6.56, 13.43], [3.78, 3.64, 13.48], [-4.2, 4.37, 13.48], [6.69, 4.36, 13.44], [4.2, 1.94, 14.13], [-0.0, 6.3, 14.1], [7.14, 2.66, 14.07], [2.09, 4.13, 14.11], [2.95, 7.06, 14.11], [1.25, 1.21, 14.11], [5.03, 4.86, 14.14], [-2.96, 5.6, 14.15], [-0.87, 3.38, 14.09], [-2.96, 5.59, 16.03], [-0.86, 3.39, 16.0], [-0.0, 6.31, 16.0], [1.26, 1.21, 16.0], [2.1, 4.13, 16.01], [2.95, 7.05, 16.0], [4.21, 1.94, 16.02], [5.05, 4.86, 16.03], [7.15, 2.67, 15.99], [-1.68, 6.81, 16.64], [0.41, 4.61, 16.63], [1.26, 7.53, 16.62], [2.52, 2.43, 16.64], [3.36, 5.35, 16.64], [-4.64, 6.08, 16.64], [5.48, 3.15, 16.64], [-2.53, 3.89, 16.64], [-0.43, 1.69, 16.62], [-2.53, 3.89, 18.54], [-0.42, 1.7, 18.52], [0.42, 4.61, 18.53], [-4.64, 6.08, 18.53], [2.53, 2.43, 18.53], [3.37, 5.35, 18.53], [-1.68, 6.81, 18.54], [5.48, 3.16, 18.53], [1.26, 7.54, 18.52], [-1.26, 5.1, 19.17], [0.84, 2.91, 19.15], [1.68, 5.84, 19.15], [-3.37, 7.29, 19.15], [3.79, 3.64, 19.14], [-4.22, 4.38, 19.16], [-0.41, 8.02, 19.16], [-2.1, 2.19, 19.15], [-6.32, 6.56, 19.14], [6.34, 3.67, 0.91], [5.07, 5.87, 0.9], [-5.02, 5.86, 0.9], [0.02, 1.46, 0.9], [-1.25, 3.65, 0.87], [-2.48, 5.86, 0.87], [2.58, 1.46, 0.91], [1.28, 3.62, 0.9], [0.04, 5.82, 0.87], [5.12, 1.46, 0.9], [3.83, 3.65, 0.92], [2.55, 5.82, 0.91], [1.31, 8.02, 0.9], [7.64, 2.92, 2.96], [-2.48, 2.93, 2.96], [-3.73, 5.13, 2.95], [1.32, 0.74, 2.96], [0.04, 2.92, 2.96], [-1.2, 5.11, 2.94], [-2.46, 7.31, 2.95], [2.58, 2.92, 2.97], [1.32, 5.1, 2.96], [0.07, 7.3, 2.95], [5.12, 2.92, 2.97], [3.85, 5.12, 2.97], [2.6, 7.3, 2.96], [-2.44, 4.39, 5.02], [-3.7, 6.59, 5.0], [1.34, 2.2, 5.02], [0.08, 4.38, 5.02], [-1.17, 6.58, 5.01], [3.88, 2.2, 5.02], [2.62, 4.38, 5.03], [1.37, 6.57, 5.01], [6.41, 2.19, 5.02], [5.14, 4.39, 5.04], [3.89, 6.58, 5.02], [-6.23, 6.58, 5.01], [-1.19, 2.19, 5.02], [-1.16, 3.63, 7.08], [-2.43, 5.87, 7.06], [2.64, 1.48, 7.07], [1.38, 3.66, 7.09], [0.14, 5.86, 7.05], [5.17, 1.49, 7.08], [3.9, 3.66, 7.11], [2.66, 5.85, 7.07], [1.38, 8.04, 7.05], [6.42, 3.66, 7.11], [5.17, 5.84, 7.11], [-4.94, 5.85, 7.05], [0.1, 1.46, 7.06], [0.17, 2.85, 9.15], [-2.41, 7.39, 9.16], [2.68, 2.94, 9.17], [1.49, 5.11, 9.16], [0.16, 7.39, 9.16], [5.18, 2.96, 9.19], [3.94, 5.12, 9.2], [2.65, 7.32, 9.09], [7.7, 2.95, 9.12], [-2.4, 2.88, 9.28], [-3.73, 5.14, 9.15], [1.39, 0.74, 9.09], [1.42, 2.24, 11.21], [-1.17, 6.69, 11.4], [3.93, 2.3, 11.36], [2.63, 4.44, 11.35], [1.38, 6.57, 11.18], [6.46, 2.24, 11.25], [5.26, 4.44, 11.4], [3.85, 6.63, 11.22], [-6.22, 6.64, 11.11], [-0.5, 3.55, 11.5], [-2.63, 4.53, 11.41], [-3.71, 6.72, 11.18], [-1.09, 5.11, 9.32]]}, "run_times": ["search for forms and paths on the learned potential PET-MAD, 15 runs (107 to 163 atoms): 2 to 6,841 s each on 8 vCPUs (AMD EPYC, Intel Xeon).", "search for forms and paths on the learned potential PET-MAD, 2 runs (162 to 164 atoms): 2,376 to 7,134 s each on 16 vCPUs (Intel Xeon).", "r²SCAN relaxations of forms, paths and saddles in the DFT code, 57 runs (107 to 163 atoms): 99 to 1,548 s each on 8 vCPUs (AMD EPYC, AMD EPYC 9755, Intel Xeon, Intel Xeon 6975P-C, Intel Xeon Platinum 8375C, Intel Xeon Platinum 8488C).", "r²SCAN single point, with a search for lower electronic states, in the DFT code, 6 runs (107 to 163 atoms): 323 to 1,053 s each on 16 vCPUs (AMD EPYC, AMD EPYC 9755).", "PBEsol stresses of the perfect crystal, for its lattice, in the DFT code (1 atoms): 4 s on 16 vCPUs (AMD EPYC).", "PBEsol single point, with a search for lower electronic states, in the DFT code, 5 runs (162 to 163 atoms): 24 to 31 s each on one H100.", "RPBE stresses of the perfect crystal, for its lattice, in the DFT code (1 atoms): 5 s on 16 vCPUs (AMD EPYC).", "RPBE single point, with a search for lower electronic states, in the DFT code, 5 runs (162 to 163 atoms): 25 to 46 s each on one H100.", "r²SCAN single point, with a search for lower electronic states, in the DFT code, 11 runs (162 atoms): 42 to 57 s each on one H100.", "r²SCAN single point, with a search for lower electronic states, in the DFT code, 2 runs (108 to 163 atoms): 31 to 45 s each on one H200.", "PBEsol single point, with a search for lower electronic states, in the DFT code (163 atoms): 28 s on one H200.", "RPBE single point, with a search for lower electronic states, in the DFT code (163 atoms): 33 s on one H200.", "PBEsol single point, with a search for lower electronic states, in the DFT code, 4 runs (107 to 108 atoms): 364 to 820 s each on 8 vCPUs (AMD EPYC, AMD EPYC 9755, Intel Xeon Platinum 8488C).", "RPBE single point, with a search for lower electronic states, in the DFT code, 4 runs (107 to 108 atoms): 389 to 1,092 s each on 8 vCPUs (AMD EPYC, AMD EPYC 9755, Intel Xeon Platinum 8488C)."]}